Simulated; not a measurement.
{"formula": "Y3RhAg2", "space_group": "Cmmm", "property": "electric field gradients and quadrupole couplings", "method": {"name": "r²SCAN", "program": "dft", "known_error": "In our tests on 74 crystals, 83 quadrupole couplings of various elements lay typically 10% from the measured ones, and within 25% four times in five, though small ones can be far off."}, "caution": "Some of these results are doubtful; see the notes after them.", "structure": {"cell": {"a": 5.016, "b": 14.982, "c": 7.181}, "sites": [["Y", "4k", 0, 0, 0.2393], ["Y", "8n", 0, 0.3288, 0.2344], ["Rh", "4i", 0, 0.1654, 0], ["Ag", "2b", 0.5, 0, 0], ["Ag", "2c", 0.5, 0, 0.5], ["Ag", "4j", 0, 0.1661, 0.5]], "relaxed_in": "r²SCAN", "starting_structure": "a guess, made by putting other elements into another crystal's structure, and relaxing or resizing it with learned potentials"}, "values": {"sites": null}, "ground_state": {"method": "r²SCAN", "program": "dft", "energy_above_hull_meV_per_atom": 6, "magnetic_order": "none"}, "notes_on_the_results": {"notes": ["The gradients are for atoms at rest. Vzz is the tensor's principal value of largest size, in 10²¹ V/m², and η its asymmetry. A site's number counts its element's sites in the structure's order. None is given as a value, since a gradient at Ag didn't settle.", "The gradient at Ag1 didn't settle, since its Vzz of about +0.74 changes by 0.42 on a coarser mesh of k-points.", "At Ag2, Vzz = +1.65 along a and η = 0.93. A coarser mesh of k-points changes it by 17%.", "The gradient at Ag3 didn't settle, since its Vzz of about +0.65 changes by 0.44 on a coarser mesh of k-points.", "By Löwdin's projections, Ag2's d orbitals hold 9.75 electrons, and dxy + dx²−y² − (dxz + dyz)/2 − dz² is +0.01, with z along the axis of Vzz. These counts move charge from anions to cations, so they compare only between sites with like neighbours, and to about 0.03 electron. A positive imbalance makes Vzz more positive, but uneven p orbitals, which aren't counted, often outweigh it.", "Vzz at other sites: Y1 −1.55 (with η = 0.95, so of unsure sign), Y2 +0.99, Rh +0.53. Vzz at Rh is unsure, since it changes much with the k-points.", "At another element's site that isn't called unsure, a coarser mesh of k-points may change the gradient by up to a quarter, or by 0.04 × 10²¹ V/m² where it is small."]}, "run_times": {"this_property": ["r²SCAN single point with electric field gradients (12 atoms, 648 k-points): 15 s on 16 vCPUs (AMD EPYC).", "r²SCAN single point with electric field gradients (12 atoms, 320 k-points): 32 s on 4 vCPUs (AMD EPYC).", "r²SCAN single point (12 atoms, 320 k-points): 47 s on 4 vCPUs (AMD EPYC).", "Together these used 9.3 vCPU-minutes."]}}